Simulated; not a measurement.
{"formula": "Ba3PoO6", "space_group": "P2_1/c", "property": "orbital make-up of the electronic states", "method": {"name": "r²SCAN, with Löwdin's projections of the states", "program": "our DFT code", "known_error": "In our tests on 61 crystals, our DFT code and VASP agreed within 0.05 eV on a centre and 1 point on a share nine times in ten, but another choice of orbitals often changes a share by 10 to 60% of itself, and typically moves a centre by 0.1 eV, or by 0.3 for an early metal's d and 0.7 for a metal's p."}, "notes": ["Our DFT code projects the states on free atoms' orbitals, made orthogonal by Löwdin's method, and our own script averages over energy, so counts and shares are approximate.", "A shell's centre is the mean energy of the middle 80% of its filled states, over all its element's atoms, and its marks are the means around their 10% and 90% points. Its count includes its share of the bonds, so a formally empty shell has one too.", "What a shell has below the lowest energy that is counted, as in the 2s bands of N, O and F, is left out, so its count can be short.", "Energies are from the valence-band top, and states are counted down to −12 eV, or −17 for Ba 5p. A shell may have gaps between its marks, so its centre is a mean and needn't be a level. Weight in a distant band can pull a mark far out, and the centre too.", "The shares of the highest filled and the lowest empty state are means over any states that are degenerate with them. Those within 0.3 eV can differ, since a flatter band nearby can outweigh that state.", "The rest of the states lies in shells that aren't named, such as most elements' outer s, or in no orbital, as between the atoms. Most metals' empty p shells aren't projected on, so their neighbours' counts and shares take in part of that weight.", "The empty d shell of Ba is projected on for the shares, and not for the counts.", "The d shell of Ba is wide enough to take in part of the neighbours' states, so its weight in the filled states can be too high.", "These states are calculated without spin–orbit coupling, which would split Ba 5p and Po 6p.", "The remaining notes are on the crystal's structure and ground state.", "Nearly all the compounds of Po from which the hull is built are copies of like elements' compounds, so a missing competing phase is likelier than usual."], "caution": "The crystal's structure or ground state is in some doubt; see the notes after the results.", "values": {"filled_shells": {"Ba 5p": {"electrons_per_atom": 5.9, "centre_eV": -10.53, "lower_mark_eV": -11.0, "upper_mark_eV": -9.2}, "Po 6p": {"electrons_per_atom": 1.3, "centre_eV": -3.88, "lower_mark_eV": -4.6, "upper_mark_eV": -3.6}, "O 2p": {"electrons_per_atom": 5.2, "centre_eV": -1.34, "lower_mark_eV": -4.3, "upper_mark_eV": -0.3}}, "shares_within_0.3_eV_of_the_valence_band_top_percent": {"O 2p": 94, "Ba 5d": 3, "the rest": 3}, "shares_within_0.3_eV_of_the_conduction_band_bottom_percent": {"O 2p": 56, "Ba 5d": 14, "the rest": 31}, "shares_of_the_highest_filled_state_percent": {"O 2p": 95, "Ba 5d": 1, "the rest": 3}, "shares_of_the_lowest_empty_state_percent": {"O 2p": 51, "Ba 5d": 19, "the rest": 30}}, "structure": {"cell": {"a": 6.291, "b": 6.415, "c": 10.896, "beta": 124.69}, "sites": [["Ba", "2a", 0, 0, 0], ["Ba", "4e", 0.2604, 0.0377, 0.7491], ["Po", "2d", 0.5, 0, 0.5], ["O", "4e", 0.1888, 0.0396, 0.2824], ["O", "4e", 0.2831, 0.684, 0.0432], ["O", "4e", 0.3825, 0.2413, 0.0591]], "relaxed_in": "r²SCAN", "starting_structure": "a guess, made by putting other elements into another crystal's structure, with its cell estimated from like compounds, by learned potentials and a fit to DFT's volumes"}, "ground_state": {"method": "r²SCAN", "program": "our DFT code", "energy_above_hull_meV_per_atom": 0, "magnetic_order": "none"}, "notes_on_the_results": {"notes": ["The highest energy at which Ba 5p holds most of the states is −9.89 eV, and the next band begins 0.20 eV above that.", "The remaining notes are on the crystal's structure and ground state.", "An estimate puts this formula's other structure higher. It rests on a stored DFT result in our DFT code's r²SCAN+rVV10, shifted by a fit to the scale of our DFT code's r²SCAN. Only the shift depends on a structure that a learned potential relaxed.", "Spin–orbit coupling narrows the gap in r²SCAN little, if at all. In our tests on such compounds of Pb, Bi or Po, that gap was typically 20 to 30% narrower than HSE06's, which may itself be too wide."]}, "run_times": {"this_property": ["Our DFT code, r²SCAN single point with density of states, 2 runs (20 atoms, 48 k-points, 567-point k-mesh for the density of states): 30 s to 2.0 min each on 16 vCPUs.", "Of these, the runs added for the analysis of the shells (methods run: r²SCAN) used 8.0 vCPU-minutes.", "Of these, the runs added for the analysis of the band edges (methods run: r²SCAN) used 31 vCPU-minutes.", "A calculation may also rest on runs that weren't added for it."]}}